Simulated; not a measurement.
{"series": "Wet etching by water, helped by NH₃, with 3 further water molecules: Si–SiH₃, with H or F on the centre", "what_changes": "the number of F groups on the centre", "about": "These values are gathered from the members' own records, and the series may have further members that aren't given here. A pair of members is compared in the methods that have both. The methods disagree on it if two put it in opposite orders, each by more than any stated margin, and it's otherwise too close to tell if one is within that margin. Signs are counted likewise. A percentage is null where the mean size is within the margin. Agreement between methods doesn't show that they're right.", "quantities": [{"quantity": "the free-energy barrier at 25 °C, in kJ/mol, as the largest rise from the separate reactants, their complex or an intermediate", "methods_and_checks": ["Each cluster is a free molecule, whose name gives the bond that breaks after a dash, or as atoms 1 and 2 of its SMILES, and one step's rate isn't a film's etch rate. The functionals' values are def2-TZVPD single points by PySCF 2.15.1, in SMD water unless another continuum is named, on B3LYP-D4's structures, which a learned potential proposed, and with B3LYP-D4's vibrations. Any CCSD(T) is Psi4 1.11's DLPNO, with MP2's correction to the basis limit and ωB97M-V's solvation. The separate reactants are the cluster alone, and the etchant with its waters, each at 1 mol/L but for water, which is pure. Every method's barrier is along the path whose top is the lowest found by ωB97M-V, though it may start from a minimum beside that path, and every method's highest free energy is on that same path, which needn't be the lowest by the other methods. These calculations missed their check against measurements. ωB97M-V's barriers are 13 kJ/mol (17%) off on average for molecules in water, and order 49 of 53 clearly different pairs rightly, but its differences are about as far off as the measured ones are large. Against films' etch rates it's 27 kJ/mol (30%) off for Si, Ge and their compounds, and 44 (54%) too low for metals' oxides. It orders only 24 of 35 clear pairs of films rightly, and wrongly makes nitride faster than silica in dilute HF, and Ge slower than Si in H₂O₂.", "Water's own path also runs in such a bath, so a barrier above water's doesn't mean that this etchant slows the step."], "members": [{"member": "SiH₃–SiH₃", "note": "Associative.", "ωB97M-V": 80.1, "PBE0-D3(BJ)": 82.0, "r²SCAN-D4": 83.0, "LC-ωPBE-D3(BJ)": 93.8, "CCSD(T)": 92.8, "ωB97M-V in C-PCM": 83.6}, {"member": "SiH₂F–SiH₃", "note": "Associative.", "ωB97M-V": 40.7, "PBE0-D3(BJ)": 40.4, "r²SCAN-D4": 36.7, "LC-ωPBE-D3(BJ)": 52.7, "CCSD(T)": 54.7, "ωB97M-V in C-PCM": 43.8}, {"member": "SiHF₂–SiH₃", "note": "Associative.", "ωB97M-V": 53.8, "PBE0-D3(BJ)": 52.8, "r²SCAN-D4": 49.6, "LC-ωPBE-D3(BJ)": 70.2, "CCSD(T)": 55.0, "ωB97M-V in C-PCM": 51.3}, {"member": "SiF₃–SiH₃", "note": "Associative.", "ωB97M-V": 74.5, "PBE0-D3(BJ)": 72.9, "r²SCAN-D4": 71.9, "LC-ωPBE-D3(BJ)": 91.1, "CCSD(T)": 75.4, "ωB97M-V in C-PCM": 73.9}], "agreement": {"margin": 4.0, "all methods": {"on_each_member's_sign": {"agree": 4, "disagree": 0}, "on_each_pair's_order": {"agree": 4, "disagree": 0, "too_close_to_tell": 2}}, "PBE0-D3(BJ) against ωB97M-V": {"on_each_member's_sign": {"agree": 4, "disagree": 0}, "on_each_pair's_order": {"agree": 6, "disagree": 0}, "mean_difference": -0.25, "mean_absolute_difference_as_percent_of_the_mean_size": 1.9, "mean_absolute_difference_in_changes_between_members_as_percent_of_their_mean_size": 8.1}, "r²SCAN-D4 against ωB97M-V": {"on_each_member's_sign": {"agree": 4, "disagree": 0}, "on_each_pair's_order": {"agree": 6, "disagree": 0}, "mean_difference": -1.97, "mean_absolute_difference_as_percent_of_the_mean_size": 5.5, "mean_absolute_difference_in_changes_between_members_as_percent_of_their_mean_size": 16.3}, "LC-ωPBE-D3(BJ) against ωB97M-V": {"on_each_member's_sign": {"agree": 4, "disagree": 0}, "on_each_pair's_order": {"agree": 5, "disagree": 0, "too_close_to_tell": 1}, "mean_difference": 14.7, "mean_absolute_difference_as_percent_of_the_mean_size": 23.6, "mean_absolute_difference_in_changes_between_members_as_percent_of_their_mean_size": 11.9}, "CCSD(T) against ωB97M-V": {"on_each_member's_sign": {"agree": 4, "disagree": 0}, "on_each_pair's_order": {"agree": 5, "disagree": 0, "too_close_to_tell": 1}, "mean_difference": 7.2, "mean_absolute_difference_as_percent_of_the_mean_size": 11.6, "mean_absolute_difference_in_changes_between_members_as_percent_of_their_mean_size": 36.6}, "ωB97M-V in C-PCM against ωB97M-V": {"on_each_member's_sign": {"agree": 4, "disagree": 0}, "on_each_pair's_order": {"agree": 6, "disagree": 0}, "mean_difference": 0.875, "mean_absolute_difference_as_percent_of_the_mean_size": 3.9, "mean_absolute_difference_in_changes_between_members_as_percent_of_their_mean_size": 15.6}}}, {"quantity": "the path's highest free energy above the separate reactants at 25 °C, in kJ/mol", "methods_and_checks": ["Each cluster is a free molecule, whose name gives the bond that breaks after a dash, or as atoms 1 and 2 of its SMILES, and one step's rate isn't a film's etch rate. The functionals' values are def2-TZVPD single points by PySCF 2.15.1, in SMD water unless another continuum is named, on B3LYP-D4's structures, which a learned potential proposed, and with B3LYP-D4's vibrations. Any CCSD(T) is Psi4 1.11's DLPNO, with MP2's correction to the basis limit and ωB97M-V's solvation. The separate reactants are the cluster alone, and the etchant with its waters, each at 1 mol/L but for water, which is pure. Every method's barrier is along the path whose top is the lowest found by ωB97M-V, though it may start from a minimum beside that path, and every method's highest free energy is on that same path, which needn't be the lowest by the other methods. These calculations missed their check against measurements. ωB97M-V's barriers are 13 kJ/mol (17%) off on average for molecules in water, and order 49 of 53 clearly different pairs rightly, but its differences are about as far off as the measured ones are large. Against films' etch rates it's 27 kJ/mol (30%) off for Si, Ge and their compounds, and 44 (54%) too low for metals' oxides. It orders only 24 of 35 clear pairs of films rightly, and wrongly makes nitride faster than silica in dilute HF, and Ge slower than Si in H₂O₂.", "Water's own path also runs in such a bath, so a barrier above water's doesn't mean that this etchant slows the step."], "members": [{"member": "SiH₃–SiH₃", "ωB97M-V": 80.1, "PBE0-D3(BJ)": 82.0, "r²SCAN-D4": 83.0, "LC-ωPBE-D3(BJ)": 93.8, "CCSD(T)": 92.8, "ωB97M-V in C-PCM": 83.6}, {"member": "SiH₂F–SiH₃", "ωB97M-V": 40.7, "PBE0-D3(BJ)": 40.4, "r²SCAN-D4": 36.7, "LC-ωPBE-D3(BJ)": 52.7, "CCSD(T)": 54.7, "ωB97M-V in C-PCM": 43.8}, {"member": "SiHF₂–SiH₃", "ωB97M-V": 30.1, "PBE0-D3(BJ)": 30.5, "r²SCAN-D4": 23.9, "LC-ωPBE-D3(BJ)": 43.6, "CCSD(T)": 43.5, "ωB97M-V in C-PCM": 34.5}, {"member": "SiF₃–SiH₃", "ωB97M-V": 43.3, "PBE0-D3(BJ)": 44.2, "r²SCAN-D4": 35.5, "LC-ωPBE-D3(BJ)": 58.3, "CCSD(T)": 56.2, "ωB97M-V in C-PCM": 47.9}], "agreement": {"margin": 4.0, "all methods": {"on_each_member's_sign": {"agree": 4, "disagree": 0}, "on_each_pair's_order": {"agree": 5, "disagree": 0, "too_close_to_tell": 1}}, "PBE0-D3(BJ) against ωB97M-V": {"on_each_member's_sign": {"agree": 4, "disagree": 0}, "on_each_pair's_order": {"agree": 5, "disagree": 0, "too_close_to_tell": 1}, "mean_difference": 0.725, "mean_absolute_difference_as_percent_of_the_mean_size": 1.8, "mean_absolute_difference_in_changes_between_members_as_percent_of_their_mean_size": 4.7}, "r²SCAN-D4 against ωB97M-V": {"on_each_member's_sign": {"agree": 4, "disagree": 0}, "on_each_pair's_order": {"agree": 5, "disagree": 0, "too_close_to_tell": 1}, "mean_difference": -3.77, "mean_absolute_difference_as_percent_of_the_mean_size": 10.8, "mean_absolute_difference_in_changes_between_members_as_percent_of_their_mean_size": 22.5}, "LC-ωPBE-D3(BJ) against ωB97M-V": {"on_each_member's_sign": {"agree": 4, "disagree": 0}, "on_each_pair's_order": {"agree": 5, "disagree": 0, "too_close_to_tell": 1}, "mean_difference": 13.6, "mean_absolute_difference_as_percent_of_the_mean_size": 27.9, "mean_absolute_difference_in_changes_between_members_as_percent_of_their_mean_size": 6.0}, "CCSD(T) against ωB97M-V": {"on_each_member's_sign": {"agree": 4, "disagree": 0}, "on_each_pair's_order": {"agree": 5, "disagree": 0, "too_close_to_tell": 1}, "mean_difference": 13.3, "mean_absolute_difference_as_percent_of_the_mean_size": 27.3, "mean_absolute_difference_in_changes_between_members_as_percent_of_their_mean_size": 2.9}, "ωB97M-V in C-PCM against ωB97M-V": {"on_each_member's_sign": {"agree": 4, "disagree": 0}, "on_each_pair's_order": {"agree": 5, "disagree": 0, "too_close_to_tell": 1}, "mean_difference": 3.9, "mean_absolute_difference_as_percent_of_the_mean_size": 8.0, "mean_absolute_difference_in_changes_between_members_as_percent_of_their_mean_size": 3.5}}}]}